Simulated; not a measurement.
{"formula": "NaRa3RuO6", "space_group": "R-3c", "property": "effective masses", "method": {"name": "r²SCAN without spin–orbit coupling or phonons, as the bare bands' conductivity masses, averaged over each edge's carriers at 300 K", "program": "The DFT code and BoltzTraP2 26.3.1"}, "notes": ["A carrier's mass is the harmonic mean over directions.", "The distance to the next band is the least at one k-point, among the states within 0.1 eV of the edge.", "Spin–orbit coupling on its heavy atoms can change the masses markedly.", "The moments are held in their order, which a real crystal may have lost at 300 K. Another order, even of nearly the same energy, can halve or double a heavy mass.", "Coordinates of k are in the reciprocal axes of the conventional cell.", "The remaining notes are on the crystal's structure and ground state.", "Nearly all the compounds of Ra from which the hull is built are copies of like elements' compounds, so a missing competing phase is likelier than usual.", "The magnetic orders were compared without spin–orbit coupling, which is strong on Ru, and can change which is lowest.", "r²SCAN can choose the wrong magnetic order, or give one to a crystal that really has none."], "caution": "Some of these results are doubtful; see the notes after them.", "structure": {"cell": {"a": 10.407, "c": 12.053}, "sites": [["Na", "6a", 0, 0, 0.25], ["Ra", "18e", 0.3556, 0, 0.25], ["Ru", "6b", 0, 0, 0], ["O", "36f", 0.015, 0.1615, 0.4025]], "relaxed_in": "r²SCAN", "starting_structure": "a guess, made by putting other elements into another crystal's structure, with its cell estimated from like compounds, by learned potentials and a fit to DFT's volumes"}, "values": {"electron_mass_mₑ": 19, "electron_masses_by_direction_mₑ": {"in the ab plane": 19, "along c": 20}, "electron_density_of_states_mass_mₑ": 20, "effective_density_of_conduction_states_at_300_K_per_cm3": 2.3e+21, "conduction_bottom_at": "zone-boundary point k = (0.5, 0, 0.5)", "distance_to_the_next_conduction_band_of_its_spin_eV": 0.0, "hole_mass_mₑ": 13, "hole_masses_by_direction_mₑ": {"in the ab plane": 12, "along c": 17}, "hole_density_of_states_mass_mₑ": 15, "effective_density_of_valence_states_at_300_K_per_cm3": 1.5e+21, "valence_top_at": "zone-boundary point k = (0.5, 0, 0.5)", "distance_to_the_next_valence_band_of_its_spin_eV": 0.0}, "ground_state": {"method": "r²SCAN", "program": "dft", "energy_above_hull_meV_per_atom": 0, "magnetic_order": "antiferromagnetic"}, "notes_on_the_results": {"notes": ["The gap of these bands, 1.64 eV, is well under HSE06's, 2.89, so their edges may be other states than the real ones, or have other shapes.", "The remaining notes are on the crystal's structure and ground state.", "Without a U, the gap in r²SCAN of a compound with moments on an open d shell can be several times too narrow."], "on_the_method": {"known_error": "We have no test on magnets or on bands as narrow as its electrons' and holes', whose masses depend strongly on the functional, and whose real carriers often hop as small polarons."}}, "run_times": {"this_property": ["r²SCAN single point with band energies, 5 runs (22 atoms, 108 k-points, spin-polarised): from 46 s (bands at 26 k-points) to 4.0 min (bands at 320 k-points) on 16 vCPUs (Intel Xeon), summing to 11 min.", "BoltzTraP2, band interpolation and Boltzmann transport (22 atoms, 12 bands, 203 irreducible k-points): 7 s on 4 vCPUs (AMD EPYC).", "Together these used 2.9 vCPU-hours."]}}